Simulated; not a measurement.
{"formula": "FrCu2F6", "space_group": "I4_1/amd", "property": "plasma frequency and Fermi velocity", "method": {"name": "r²SCAN", "program": "The DFT code and BoltzTraP2 26.3.1", "known_error": "In our tests on 28 metals, its plasma frequencies missed the measured ones by 13% in the median and were mostly too high, most of all in the magnets Fe and FeSn, at 1.7 and 2.6 times the measured."}, "notes": ["These are the figures of the magnetic order that is given, and can change much with that order.", "The remaining notes are on the crystal's structure and ground state.", "Nearly all the compounds of Fr from which the hull is built are copies of like elements' compounds, so a missing competing phase is likelier than usual.", "Without a U, r²SCAN can turn an insulating oxide or halide with moments into a metal.", "r²SCAN can give a metal moments that are too large, or that the real one lacks, and can choose the wrong order."], "caution": "Some of these results are doubtful; see the notes after them.", "values": {"plasma_frequency_eV": null, "rms_fermi_velocity_1e5_m_per_s": null, "resistivity_times_mean_free_path_1e-16_ohm_m2": null}, "structure": {"origin_choice": 2, "cell": {"a": 7.215, "c": 10.348}, "sites": [["Fr", "4a", 0, 0.75, 0.125], ["Cu", "8d", 0, 0, 0.5], ["F", "8e", 0, 0.25, 0.1866], ["F", "16g", 0.3086, 0.5586, 0.875]], "relaxed_in": "r²SCAN", "starting_structure": "a guess, made by putting other elements into another crystal's structure, with its cell estimated from like compounds, by learned potentials and a fit to DFT's volumes"}, "ground_state": {"method": "r²SCAN", "program": "dft", "energy_above_hull_meV_per_atom": 0, "magnetic_order": "antiferromagnetic"}, "notes_on_the_results": {"notes": ["The sums over the Fermi surface are at 300 K, without spin–orbit coupling, averaged over magnetic domains. The plasma frequency is Drude's, unscreened. All electrons are taken to have one mean free path λ, which isn't calculated. Correlations that make electrons heavier are left out. The figures below failed a check, so they are only a guide, and aren't given as values.", "The plasma frequency is 1.12 eV in the ab plane and 1.57 along c, with a root mean square of 1.29. The root-mean-square velocity is 2.83 × 10⁵ m/s. On their own k-mesh, these sums have 0.12 states per eV and atom at the Fermi level.", "The resistivity times λ is 122 × 10⁻¹⁶ Ω m² in the ab plane and 61.8 along c, with a harmonic mean of 92.2.", "These figures aren't quite converged: between the two densest k-meshes that were used, the lowest, the middle and the highest plasma frequency differ by 0.01, 0.08 and 0.08 eV, and their root mean square by 5%.", "A plasma frequency under 0.2 eV may be mostly the k-mesh's noise.", "These figures fail our check of the slopes at some points, where the interpolated ones are about 10% too shallow.", "The remaining notes are on the crystal's structure and ground state.", "In its magnetic order, a distortion strains the crystal by up to 1.5% and shifts atoms by up to 0.03 Å, which is averaged out in the structure that is given."]}, "run_times": {"this_property": ["r²SCAN single point with band energies, 45 runs (18 atoms, 5×5×5 k-mesh, spin-polarised): from 59 s (bands at 298 k-points) to 5.4 min (bands at 542 k-points) on 16 vCPUs, summing to 2.4 h.", "BoltzTraP2, band interpolation and Boltzmann transport, 4 runs (18 atoms, 8 bands): from 5 s (93 irreducible k-points) to 16 s (1,550 irreducible k-points) on 4 vCPUs (AMD EPYC), summing to 32 s.", "BoltzTraP2, band interpolation and Boltzmann transport, 2 runs (18 atoms, 8 bands): 49 s (4,578 irreducible k-points) and 11 min (13,015 irreducible k-points) on 32 vCPUs (AMD EPYC).", "Together these used 45 vCPU-hours."]}}